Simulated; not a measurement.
{"property": "local vibrational modes of a defect", "host": "α-quartz SiO₂", "formula": "SiO2", "defect": "N on a site of O paired with P on a site of Si", "symbol": "N_O–P_Si", "charge": "+1", "space_group_of_the_host": "P3_221", "series": ["Local modes of N on a site of O paired with another defect, in α-quartz SiO₂", "Local modes of N_O–P_Si in α-quartz SiO₂, by charge", "Local modes of N_O–P_Si(+1) across hosts"], "method": "Every value is calculated by DFT, and not measured, in the plane-wave PAW program VASP 6.6.1, and is in the meta-GGA r²SCAN unless it's under another method's name. The cell has 72 sites, on the lattice of r²SCAN in our DFT code, with one mean-value k-point, a cutoff of 500 eV and the PAW files N_GW_new, O_GW_new, P_GW and Si. Its charge has a uniform background, and its forces no correction for that. Each run began with a rough one in PBEsol, from neutral atoms, whose mismatch in charge can set off a BRMIX warning there. The form and spin that it starts from were the lowest at this charge in HSE06, in a search of many sites, shapes and spins in our DFT code, on an earlier build, in which this charge is stable for some Fermi levels. That leaves out states whose carrier spreads into the host's bands. Such a search misses a lower form in about 4% of cases. r²SCAN relaxed that start, and moved each light atom (P#1 and N#2) by ±0.02 Å along three axes. The other force constants began as the perfect supercell's in r²SCAN, with guessed springs for new bonds. Those that a local mode needs were then calculated, by further moves along it, until at least 95% of it lay along calculated moves. That analysis is by our own code. To compare methods, the screened hybrid HSE06 and the GGAs PBEsol and RPBE were each set to relax the defect in that cell, and to move one light atom there along its stiffest axis. All keep that one lattice. Each method's own would change its values. There is no dispersion term, spin–orbit coupling, temperature or zero-point expansion of the lattice.", "lab_check": "For modes of heavier atoms, r²SCAN passed a check against 45 measured lines in semiconductors, with none in an oxide. It found no mode for one. Its harmonic values of the rest were 2.0% off on average and 9% at worst, and its changes between defects in one host were 8% off, with the right sign in 269 of the 270 that were over 3%. HSE06 was about 2% off, and PBEsol and RPBE 3 to 4% too low. Over both H and heavier atoms, 45 isotope shifts were 4.6% off. Most of the measured lines were read in abstracts, reviews and tables, and no mode in a gap of the host's bands was among them.", "known_error": "In 95 defects in oxides, nitrides and other crystals with wide gaps, a cell of about twice this size changed local modes by 0.5% on average and 2.6% at most, but for one that relaxed otherwise. A 2×2×2 k-mesh changed those of about 120 defects by 0.2% on average and 3% at most. Harder PAW files at 950 eV changed 115 defects' modes by 0.5% on average and 7% at most. Moving every atom changed three defects' by at most 0.2%. A mode near a band's edge can count as local in one cell and not in another, and one can be missed if it's weakly localised, above all in a gap, or if it lies mostly on a displaced neighbour. Under 1,000 cm⁻¹ HSE06's values, which come from its forces, are now and then rough. ", "definitions": "A local mode here lies outside the perfect crystal's phonon bands (over 1% above their top, or in a gap and 2.5% clear of them), and has at least 30% of its kinetic energy on the light atoms and their neighbours. The defect's other atoms may have modes of their own, which are given apart, and only where they were calculated and lie over 2% above the bands. The point group is that of the atoms within about 3 Å of the defect, to 0.05 Å. Modes that it makes degenerate are given as one, at their mean, since the cell's shape and its k-points can split them, and can lower the point group too. Wavenumbers are harmonic unless they're called anharmonic, and are for each element's commonest isotope. Whether a mode shows in infrared absorption or Raman scattering isn't calculated. A light atom's force constants and own wavenumbers are with every other atom held, along its three principal axes, and aren't lines of a spectrum. Its quartiles are those of the wavenumbers among which its kinetic energy along that axis is shared once all atoms move. Inside the host's bands these are rough, since they rest mostly on the perfect crystal's force constants, and are no sharp lines. A small v is a vacancy.", "structure_in_r²SCAN": {"shape": "One P lies on a 4-fold site of Si, with 3 O at 1.53 to 1.54 Å and 1 N at 1.61 Å. One N lies on a 2-fold site of O, with 1 P at 1.61 Å and 1 Si at 1.74 Å. Those two atoms are 1.61 Å apart.", "point_group": "C1", "atoms_Å": {"P#1": "0.000 0.000 0.000", "N#2": "0.995 -0.525 1.157", "O#3": "-0.917 -1.058 -0.630", "O#4": "-0.929 1.049 0.626", "O#5": "0.888 0.581 -1.113", "Si#6": "1.496 -2.059 1.819"}, "largest_force_left_eV/Å": 0.006}, "electrons_in_r²SCAN": {"net_spin_μB": 1, "moments_in_the_atoms'_spheres_μB": {"N#2": 0.6, "O#5": 0.05}, "least_gap_within_one_spin_at_the_k_point_eV": 1.6, "energies_of_other_net_spins_above_it_unrelaxed_eV": {"3 μB": 7.07}}, "top_of_the_host's_phonon_bands_in_r²SCAN": "1226 cm⁻¹, from the force constants of a perfect cell of 144 sites. Those lack the long-range field of the longest longitudinal optical waves, which may lie higher, or in a gap. Without that field a gap among the optical bands can also close, and a mode in it then isn't listed.", "local_modes": "In r²SCAN none was found about P#1 and N#2, whose motion is shared among the host's own modes, or only weakly localised.", "light_atoms_in_r²SCAN": [{"atom": "P#1", "neighbours_Å": {"O#4": 1.535, "O#3": 1.536, "O#5": 1.538, "N#2": 1.613}, "principal_axes": [{"axis": "-0.14 -0.76 -0.64", "force_constant_eV/Å²": 64.7, "own_wavenumber_cm⁻¹": 754, "quartiles_cm⁻¹": [360, 700, 1090]}, {"axis": "0.90 0.17 -0.40", "force_constant_eV/Å²": 60.7, "own_wavenumber_cm⁻¹": 730, "quartiles_cm⁻¹": [230, 710, 810]}, {"axis": "0.41 -0.63 0.66", "force_constant_eV/Å²": 53.9, "own_wavenumber_cm⁻¹": 688, "quartiles_cm⁻¹": [370, 590, 770]}]}, {"atom": "N#2", "neighbours_Å": {"P#1": 1.613, "Si#6": 1.744}, "angle_between_them_°": 137, "principal_axes": [{"axis": "-0.53 0.59 -0.61", "force_constant_eV/Å²": 51.2, "own_wavenumber_cm⁻¹": 998, "quartiles_cm⁻¹": [1070, 1080, 1110]}, {"axis": "0.38 0.81 0.46", "force_constant_eV/Å²": 10.4, "own_wavenumber_cm⁻¹": 450, "quartiles_cm⁻¹": [290, 450, 540]}, {"axis": "0.76 0.01 -0.65", "force_constant_eV/Å²": 6.67, "own_wavenumber_cm⁻¹": 360, "quartiles_cm⁻¹": [190, 360, 450]}]}], "own_wavenumber_of_N#2_along_its_stiffest_axis": {"by_method_cm⁻¹": {"r²SCAN": 998, "HSE06": 1002, "PBEsol": 994, "RPBE": 967}, "methods'_range_as_%_of_their_mean": 3.5}, "bonds_by_method_Å": {"mean from P#1 to O#4, O#3 and O#5": {"r²SCAN": 1.536, "HSE06": 1.531, "PBEsol": 1.549, "RPBE": 1.558}, "N#2–P#1": {"r²SCAN": 1.613, "HSE06": 1.617, "PBEsol": 1.609, "RPBE": 1.622}}, "host_crystal": {"primitive_cell_Å": ["4.9192 0.0000 0.0000", "-2.4596 4.2602 0.0000", "0.0000 0.0000 5.4160"], "supercell_matrices": {"72 sites": [[-1, -2, -1], [1, 2, -1], [2, 0, -1]]}}, "run_times": ["r²SCAN relaxation, force constants and local modes, in VASP, in the small cell (72 atoms): 3,606 s on 16 vCPUs (AMD EPYC).", "HSE06 relaxation and displacements, in VASP, in the small cell (72 atoms): 1,694 s on 32 vCPUs (AMD EPYC).", "PBEsol relaxation and displacements, in VASP, in the small cell (72 atoms): 393 s on 16 vCPUs (Intel Xeon).", "RPBE relaxation and displacements, in VASP, in the small cell (72 atoms): 543 s on 16 vCPUs (AMD EPYC).", "r²SCAN single point at another spin, in VASP, in the small cell (72 atoms): 137 s on 16 vCPUs (AMD EPYC)."]}